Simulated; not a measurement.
{"title": "Ordered monolayers of R–SH (R = octyl) on bare Ag(111)", "method": "Plane-wave PAW DFT in VASP 6.6.1, at 0 K with no vibrations. rev-vdW-DF2 relaxed the structures, and r²SCAN+rVV10, optB88-vdW and BEEF-vdW are single points on those. The three vdW-DFs use VASP's recommended PAW datasets at 500 eV, and r²SCAN+rVV10 harder ones at 600 eV. The single points have real-space projectors, a dipole correction and on a metal a finer mesh of k-points than the relaxations. Smearing is Gaussian, of 0.15 eV on a metal and otherwise 0.03, and energies are extrapolated to none. At each density, rigid molecules with extended chains were packed from random starts, the learned potential PET-MAD-S with D3 relaxed and varied the best of those, and DFT relaxed the lowest few. The free molecule is the lowest of up to four conformers, with its chain extended.", "known_errors": "This kind of calculation missed our marks against measured monolayers, each of which was compared at its measured density, or else at the one with the lowest energy per molecule. For 33 layers the change of work function was off by 0.5 to 0.6 eV (69 to 87%, by the functional), mostly too negative, which is about as poor as guessing one value. Only 8 of those were measured from a clean face, and there rev-vdW-DF2 was off by 0.4 eV (56%). The tilts of 22 were off by 23° (109%), mostly too large. The thicknesses of 13 were off by 18%, and the densities of 18 by 19%, both mostly too small. The energies are unchecked. A second, harder search of 55 random layers found a packing over 0.1 eV lower for 3 of them, by up to 0.3 eV (16%). It moved their changes of work function, which depend strongly on the packing, by about 0.14 eV (12%) on average, and by up to 1.6 eV. Finer k-points moved 16 layers' energies by at most 0.02 eV (0.3% on average). The layer is a perfect crystal with at most three molecules in its cell, on a flat face. So small a cell can space the heads unevenly, which overstates a layer's crowding. A real layer has disordered chains, domains and pinholes, and may rebuild the face, as thiolates do on Cu, Ag and Au by binding adatoms. The search started from the stated form of the head, with acidic protons free to move, so another form may be lower. No barrier to forming the layer, or to its falling apart, was calculated. The energies leave out the entropy that a gas loses on binding, and any solvent, so they don't by themselves say which density forms. ", "face": {"name": "bare Ag(111)", "made": "The slab was cut from the bulk crystal, with 4 atomic layers. The lowest 2 are held at the bulk's places. It keeps the lattice constants of r²SCAN+rVV10, and was relaxed again in each layer's own cell."}, "molecule": {"formula": "C₈H₁₈S", "smiles": "SCCCCCCCC", "R": "octyl"}, "equation": "R–SH → RS* + ½ H₂", "notation": "* marks what is on the face, and a negative energy is downhill from the clean face and the gas. A tilt is from the face's normal, and the thickness runs from the clean face's highest atom to each molecule's highest, both other than H, and is averaged over the cell's molecules. The change of work function is that of the vacuum level over the face, against that under the slab.", "layers": [{"molecules_per_nm²": 5.56, "area_per_molecule_Å²": 18.0, "molecules_in_the_cell": 2, "k_points": "6×9", "energy_of_the_equation_per_molecule_eV": {"rev-vdW-DF2": -1.27, "r²SCAN+rVV10": -1.41, "optB88-vdW": -1.54, "BEEF-vdW": -0.76}, "energy_per_area_in_rev-vdW-DF2_eV_per_nm²": -7.0, "change_of_work_function_eV": {"rev-vdW-DF2": -0.95, "r²SCAN+rVV10": -0.86, "optB88-vdW": -0.9, "BEEF-vdW": -0.69}, "work_function_of_the_clean_slab_eV": {"rev-vdW-DF2": 4.77, "r²SCAN+rVV10": 4.53, "optB88-vdW": 4.79, "BEEF-vdW": 4.65}, "tilt_of_each_tail_degrees": [15, 13], "thickness_Å": 12.0, "gauche_bonds_within_the_cell's_tails": 0, "each_molecule's_bonds_to_the_face_Å": ["S–Ag 2.48, S–Ag 2.54, S–Ag 2.62", "S–Ag 2.51, S–Ag 2.62"], "packings_relaxed_with_the_potential": 80, "DFT's_other_packings_above_it_eV_per_molecule": [0.05, 0.24]}, {"molecules_per_nm²": 4.63, "area_per_molecule_Å²": 21.6, "molecules_in_the_cell": 1, "k_points": "10×10", "energy_of_the_equation_per_molecule_eV": {"rev-vdW-DF2": -1.31, "r²SCAN+rVV10": -1.46, "optB88-vdW": -1.6, "BEEF-vdW": -0.84}, "energy_per_area_in_rev-vdW-DF2_eV_per_nm²": -6.1, "change_of_work_function_eV": {"rev-vdW-DF2": -0.58, "r²SCAN+rVV10": -0.48, "optB88-vdW": -0.54, "BEEF-vdW": -0.35}, "work_function_of_the_clean_slab_eV": {"rev-vdW-DF2": 4.77, "r²SCAN+rVV10": 4.53, "optB88-vdW": 4.78, "BEEF-vdW": 4.64}, "tilt_of_each_tail_degrees": [36], "thickness_Å": 10.5, "gauche_bonds_within_the_cell's_tails": 0, "each_molecule's_bonds_to_the_face_Å": ["S–Ag 2.52, S–Ag 2.53"], "packings_relaxed_with_the_potential": 54, "DFT's_other_packings_above_it_eV_per_molecule": [0.05, 0.06]}, {"molecules_per_nm²": 3.97, "area_per_molecule_Å²": 25.2, "molecules_in_the_cell": 2, "k_points": "4×9", "energy_of_the_equation_per_molecule_eV": {"rev-vdW-DF2": -1.28, "r²SCAN+rVV10": -1.46, "optB88-vdW": -1.56, "BEEF-vdW": -0.75}, "energy_per_area_in_rev-vdW-DF2_eV_per_nm²": -5.1, "change_of_work_function_eV": {"rev-vdW-DF2": -0.78, "r²SCAN+rVV10": -0.71, "optB88-vdW": -0.72, "BEEF-vdW": -0.57}, "work_function_of_the_clean_slab_eV": {"rev-vdW-DF2": 4.8, "r²SCAN+rVV10": 4.55, "optB88-vdW": 4.81, "BEEF-vdW": 4.67}, "tilt_of_each_tail_degrees": [49, 49], "thickness_Å": 8.9, "gauche_bonds_within_the_cell's_tails": 0, "each_molecule's_bonds_to_the_face_Å": ["S–Ag 2.51, S–Ag 2.56", "S–Ag 2.53, S–Ag 2.57, S–Ag 2.74"], "packings_relaxed_with_the_potential": 80, "DFT's_other_packings_above_it_eV_per_molecule": [0.12, 0.13]}], "between_the_densities": {"molecules_per_nm²_with_the_lowest_energy_per_molecule": {"rev-vdW-DF2": 4.63, "r²SCAN+rVV10": 3.97, "optB88-vdW": 4.63, "BEEF-vdW": 4.63}, "one_density_is_within_0.05_eV_of_the_lowest_in_every_method": true, "energy_of_each_added_molecule_eV": {"from 3.97 to 4.63 per nm²": {"rev-vdW-DF2": -1.5, "r²SCAN+rVV10": -1.4, "optB88-vdW": -1.8, "BEEF-vdW": -1.4}, "from 4.63 to 5.56 per nm²": {"rev-vdW-DF2": -1.0, "r²SCAN+rVV10": -1.2, "optB88-vdW": -1.3, "BEEF-vdW": -0.4}}, "note": "An added molecule's energy is a small difference between two layers, which magnifies their errors several times."}, "structure_of_one_layer": {"molecules_per_nm²": 4.63, "cell_Å": [[-4.324, 2.496, 0.0], [0.0, -4.993, 0.0], [0.0, 0.0, 36.0]], "atoms_Å": ["Ag -1.44 -0.83 1.00 held", "Ag 0.00 -1.66 3.35 held", "Ag -2.90 -0.03 5.75", "Ag -1.44 -0.86 8.16", "Ag -2.88 1.66 1.00 held", "Ag -1.44 0.83 3.35 held", "Ag -0.02 0.01 5.71", "Ag -2.90 1.67 8.00", "Ag 0.00 -3.33 1.00 held", "Ag -2.88 -1.66 3.35 held", "Ag -1.43 -2.47 5.75", "Ag 0.02 -3.31 8.15", "S -5.18 -2.01 10.21", "C -3.69 -2.64 11.10", "C -3.52 -1.92 12.43", "C -2.23 -2.33 13.14", "C -2.04 -1.64 14.49", "C -0.73 -2.02 15.17", "C -0.53 -1.38 16.55", "C 0.79 -1.78 17.20", "C 1.00 -1.17 18.58", "H -2.79 -2.46 10.47", "H -3.80 -3.73 11.23", "H -4.40 -2.13 13.08", "H -3.52 -0.83 12.26", "H -1.37 -2.09 12.48", "H -2.21 -3.43 13.27", "H -2.89 -1.90 15.16", "H -2.08 -0.54 14.36", "H -0.68 -3.12 15.28", "H 0.12 -1.75 14.51", "H -0.57 -0.28 16.45", "H -1.37 -1.65 17.21", "H 1.63 -1.50 16.54", "H 0.83 -2.88 17.28", "H 0.20 -1.47 19.28", "H 1.96 -1.47 19.02", "H 0.99 -0.06 18.53"]}, "run_times": ["rev-vdW-DF2 relaxation of a molecule in VASP, with the learned potential PET-MAD-S choosing the steps, 2 runs (27 atoms): 268 to 273 s each on 32 vCPUs (AMD EPYC).", "single points of a molecule in VASP, in rev-vdW-DF2, optB88-vdW, BEEF-vdW (27 atoms): 271 s on 32 vCPUs (AMD EPYC).", "single points of a molecule in VASP, in r²SCAN+rVV10 (27 atoms): 659 s on 32 vCPUs (AMD EPYC).", "rev-vdW-DF2 relaxation of a molecule in VASP, with the learned potential PET-MAD-S choosing the steps (2 atoms): 160 s on 8 vCPUs (AMD EPYC).", "single points of a molecule in VASP, in rev-vdW-DF2, optB88-vdW, BEEF-vdW (2 atoms): 206 s on 8 vCPUs (AMD EPYC).", "single points of a molecule in VASP, in r²SCAN+rVV10 (2 atoms): 183 s on 8 vCPUs (AMD EPYC).", "search over packings with the learned potential PET-MAD-S and D3, 2 runs (72 to 80 atoms): 253 to 288 s each on 32 vCPUs (Intel Xeon).", "rev-vdW-DF2 relaxation in VASP, with the learned potential PET-MAD-S choosing the steps, 7 runs (72 to 80 atoms): 838 to 11,033 s each on 32 vCPUs (AMD EPYC, Intel Xeon).", "rev-vdW-DF2 relaxation in VASP, with the learned potential PET-MAD-S choosing the steps, 10 runs (12 to 38 atoms): 238 to 1,319 s each on 16 vCPUs (AMD EPYC).", "single points in VASP, in rev-vdW-DF2, optB88-vdW, BEEF-vdW, 3 runs (72 to 80 atoms): 1,728 to 2,584 s each on 32 vCPUs (AMD EPYC, Intel Xeon).", "single points in VASP, in r²SCAN+rVV10, 6 runs (12 to 80 atoms): 1,546 to 7,423 s each on 32 vCPUs (AMD EPYC).", "single points in VASP, in rev-vdW-DF2, with spin, 2 runs (72 to 80 atoms): 661 to 759 s each on 32 vCPUs (AMD EPYC).", "single points in VASP, in rev-vdW-DF2, optB88-vdW, BEEF-vdW, 5 runs (12 to 38 atoms): 1,349 to 2,401 s each on 16 vCPUs (AMD EPYC, Intel Xeon).", "search over packings with the learned potential PET-MAD-S and D3 (38 atoms): 135 s on 16 vCPUs (AMD EPYC).", "single points in VASP, in rev-vdW-DF2, with spin (38 atoms): 803 s on 16 vCPUs (AMD EPYC)."]}